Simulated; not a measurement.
{"series": "Adsorption of the compounds MMe3 on hydroxylated tetragonal SrTiO₃(001), SrO-ended, with 3.3 OH that bridge two Sr and 3.3 lattice OH per nm²", "what_changes": "the central atom M", "about": "These values are gathered from the members' own records, and the series may have further members that aren't given here. A pair of members is compared in the methods that have both. The methods disagree on it if two put it in opposite orders, each by more than any stated margin, and it's otherwise too close to tell if one is within that margin. Signs are counted likewise. A percentage is null where the mean size is within the margin. Agreement between methods doesn't show that they're right.", "quantities": [{"quantity": "adsorption energy, in eV", "methods_and_checks": ["Plane-wave PAW DFT, with one adsorbate in a periodic slab's cell. A learned potential proposed the poses, r²SCAN+rVV10 relaxed the best, and the other functionals took its lowest structure, which they relaxed again on metals and left as it was elsewhere, so another form may be lower in them. Each value is for the lowest structure found in which the adsorbate stays whole, counted from the clean slab and the free adsorbate, and is negative for binding. A member that reacted in every start, or in effect in its lowest structure, is missing. Reactions weren't searched for and no barrier was calculated, so a member with no remark on a lower product may be only metastable too. Members can also differ in their cell, as each one's coverage shows, and unlike surfaces in their slab's thickness and in how fully they're ended."], "members": [{"member": "AlMe3", "note": "0.8 per nm²; Al bonded to the surface's O at 1.80 Å, with 1 Sr–O bond of the slab opened; counted from a metastable form of the clean slab; counted from the monomer, though its vapour can be largely dimers; its class is unchecked against measurements", "r²SCAN+rVV10": -2.63, "rev-vdW-DF2": -2.21, "RPBE-D3": -2.17, "HSE06-D3": -2.74, "ωB97M-V": -2.59}, {"member": "GaMe3", "note": "0.8 per nm²; Ga bonded to the surface's O at 1.95 Å, with 1 Sr–O bond of the slab opened; counted from a metastable form of the clean slab; its class is unchecked against measurements", "r²SCAN+rVV10": -1.88, "rev-vdW-DF2": -1.46, "RPBE-D3": -1.43, "HSE06-D3": -1.95, "ωB97M-V": -1.81}, {"member": "InMe3", "note": "0.8 per nm²; In bonded to the surface's O at 2.19 Å, with 1 Sr–O bond of the slab opened; counted from a metastable form of the clean slab; its class is unchecked against measurements", "r²SCAN+rVV10": -1.77, "rev-vdW-DF2": -1.36, "RPBE-D3": -1.31, "HSE06-D3": -1.85, "ωB97M-V": -1.72}], "agreement": {"margin": 0.05, "all methods": {"on_each_member's_sign": {"agree": 3, "disagree": 0}, "on_each_pair's_order": {"agree": 3, "disagree": 0}}, "rev-vdW-DF2 against r²SCAN+rVV10": {"on_each_member's_sign": {"agree": 3, "disagree": 0}, "on_each_pair's_order": {"agree": 3, "disagree": 0}, "mean_difference": 0.417, "mean_absolute_difference_as_percent_of_the_mean_size": 19.9, "mean_absolute_difference_in_changes_between_members_as_percent_of_their_mean_size": 1.2}, "RPBE-D3 against r²SCAN+rVV10": {"on_each_member's_sign": {"agree": 3, "disagree": 0}, "on_each_pair's_order": {"agree": 3, "disagree": 0}, "mean_difference": 0.457, "mean_absolute_difference_as_percent_of_the_mean_size": 21.8, "mean_absolute_difference_in_changes_between_members_as_percent_of_their_mean_size": 1.2}, "HSE06-D3 against r²SCAN+rVV10": {"on_each_member's_sign": {"agree": 3, "disagree": 0}, "on_each_pair's_order": {"agree": 3, "disagree": 0}, "mean_difference": -0.0867, "mean_absolute_difference_as_percent_of_the_mean_size": 4.1, "mean_absolute_difference_in_changes_between_members_as_percent_of_their_mean_size": 4.7}, "ωB97M-V against r²SCAN+rVV10": {"on_each_member's_sign": {"agree": 3, "disagree": 0}, "on_each_pair's_order": {"agree": 3, "disagree": 0}, "mean_difference": 0.0533, "mean_absolute_difference_as_percent_of_the_mean_size": 2.5, "mean_absolute_difference_in_changes_between_members_as_percent_of_their_mean_size": 3.5}}}]}